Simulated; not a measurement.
{"property": "how strain changes a point defect's energies", "host": "α-quartz", "formula": "SiO2", "defect": "Sn on a site of Si paired with an interstitial Cu", "symbol": "Sn_Si–Cu_i", "method": "Plane-wave PAW DFT, in a supercell of 144 sites with one k-point away from Γ, Gaussian smearing of 0.01 eV and no symmetry, at 0 K and without vibrations, dispersion or spin–orbit coupling. Each charge starts from its own lowest site, structure and spin, which a search of many sites, rebonded shapes and random moves had found in r²SCAN and HSE06, without strain and with an older build. HSE06 relaxed the atoms to 0.005 eV/Å without strain, and to 0.01 at each strain of the series. DD-r²SCAN, r²SCAN and HSEsol each moved the atoms again, without strain. Each method has its own lattice and elastic constants, and its cutoff's middle is 510 eV in HSE06, 570 eV in DD-r²SCAN, 570 eV in r²SCAN and 570 eV in HSEsol. DD-r²SCAN is a dielectric-dependent global hybrid on r²SCAN, whose 41.7% of exact exchange is the inverse of r²SCAN's optical permittivity. G₀W₀ gives only the slope of the host's gap, on r²SCAN's orbitals and lattice and among 4×4×2 k-points, and warned that its gap or screening isn't converged. Each relaxed cell was searched for lower electronic states, with an open shell's net spin held. A strained one starts from the unstrained structure and magnetic order, so another form may come lower under strain. Dipoles come from the stress less the perfect supercell's, averaged over the defect's own symmetry. Charged formation energies have Kumagai and Oba's correction, with r²SCAN's static permittivity and its slope in the strain. Their dipoles take the band edge's own slope, in place of the program's estimated offset.", "known_error": "Against measurements, and as a share of their mean size, HSE06 missed the volumes of 12 dopants in Si, Ge, GaAs and diamond by 20% on average, the pressure shifts of 16 levels in Si, Ge, GaAs and InP by 19%, and the traceless dipoles of 6 defects in Si and diamond by 26%, with every clear sign right. Most of those levels' shifts are largely the band's own. No other host was checked, and so no oxide or nitride.", "definitions": "Strain and stress are positive in tension. The conventional cell's a lies along x and its b in the plane of x and y, and tensors are listed as xx, yy, zz, yz, xz and xy. The elastic dipole is minus the formation energy's slope in the strain, with the atoms' chemical potentials fixed. The relaxation volume is that energy's slope in the pressure, where 1 Å³ is 6.24 meV/GPa. It's the crystal's change of volume at a fixed number of sites. An atom's listed neighbours are only its nearest, and may leave out bonds that are over about a tenth longer. A charged defect's values depend on where its electrons go, and have the Fermi level tied to the valence band's top unless they name the conduction band. Where a strain splits either edge, dipoles and slopes take its mean, while the series takes the highest valence state and the lowest conduction one. Under biaxial strain the crystal is a film on the named plane with a free face, and under uniaxial stress a bar along the named direction with free sides, both by linear elasticity. Slopes are for the printed orientation under each equivalent plane or direction. The series takes at each sign the one that lowers the energy most, as if the defect could turn. Each charge is oriented and turned by itself, so the difference of two charges' printed slopes needn't be a level's. The values hold only for the printed form and its copies under the host's symmetry. Any form on an unlike site or along an unlike bond wasn't strained, though it can lie close in energy and have slopes of the other sign.", "notes": ["In this host relaxation volumes, and the slopes that follow from them, can depend on the supercell's size. In r²SCAN a larger supercell changed 5 of 14 tested states' relaxation volumes in this host by 12 to 26%.", "A charged state's volume from the pressure series' energies is rough in this host. A level that involves a strongly relaxed state can depend on the cell. ", "By the search it can also take the charge -1, at which it wasn't strained.", "All the methods share a supercell and k-point that needn't have the host's symmetry. Where an unpaired electron has nearly equal orbitals to choose from, that can pick one or turn the dipole.", "DD-r²SCAN has no value for the charge +1, since an atom moved 0.92 Å from HSE06's structure."], "host_crystal": {"space_group": "P3_221", "a_b_c_Å": {"HSE06": [4.982, 4.982, 5.467], "DD-r²SCAN": [4.904, 4.904, 5.392], "r²SCAN": [4.919, 4.919, 5.416], "HSEsol": [4.932, 4.932, 5.418]}, "volume_per_atom_Å3": {"HSE06": 13.06, "DD-r²SCAN": 12.48, "r²SCAN": 12.61, "HSEsol": 12.68}, "bulk_modulus_GPa": {"HSE06": 32, "DD-r²SCAN": 36, "r²SCAN": 38, "HSEsol": 31}, "elastic_constants_in_HSE06_GPa": {"C11": 87, "C12": -3, "C13": 7, "C14": 20, "C24": -20, "C33": 94, "C44": 55, "C56": 20, "C66": 45}, "band_gap_eV": {"HSE06": 7.7, "DD-r²SCAN": 10.63, "r²SCAN": 6.61, "HSEsol": 7.73}, "gap_under_pressure_meV_per_GPa": {"HSE06": 105.0, "DD-r²SCAN": 129.0, "r²SCAN": 93.1, "HSEsol": 104.0, "G₀W₀": 77.2}, "dipole_to_add_per_unit_charge_for_the_conduction_band_in_HSE06_eV": [3.5, 3.5, 3.0, 0.0, 0.0, 0.0]}, "states": [{"charge": 2, "net_spin_μB": 1, "structure_in_HSE06": {"point_group_within_0.04_Å": "1", "in_words": "One Sn has 4 O at 1.86 to 2.01 Å, and lies 0.41 Å from a site of Si, which in the perfect crystal has 4 neighbours at a mean 1.61 Å. One Cu lies between the sites, with 2 O at 1.88 to 1.91 Å and 2 O at 2.10 to 2.23 Å. The host's other largest moves are O by 0.57 Å, O by 0.57 Å, O by 0.49 Å and O by 0.46 Å. The largest moments, in μB, are 0.78 on Cu.", "nearest_atoms_Å": ["Sn -1.43 0.14 0.48", "Cu 1.42 -0.06 -0.41", "O -0.13 0.90 -0.85", "O -2.46 1.45 1.30", "O -2.49 -1.19 -0.33", "O 3.10 -0.94 -0.23", "O 0.24 -0.60 1.24", "O 1.67 -1.40 -2.18", "O -3.08 2.29 3.67"]}, "Bader_charges_and_volumes_in_HSE06": "Sn +2.60 e and 12.9 Å³; Cu +1.34 e and 10.5 Å³; the perfect host's O -1.68 e and 18.2 Å³; the perfect host's Si +3.35 e and 2.7 Å³", "elastic_dipole_eV": {"HSE06": [0.0, 7.0, -1.7, 2.0, 0.7, -3.5], "DD-r²SCAN": [0.3, 8.5, -1.0, 2.0, 0.8, -3.7], "r²SCAN": [0.7, 7.9, 0.0, 2.0, 1.2, -3.9], "HSEsol": [-0.3, 6.7, -1.6, 1.8, 0.9, -3.7]}, "relaxation_volume_Å3": {"HSE06": 10.1, "DD-r²SCAN": 12.7, "r²SCAN": 13.2, "HSEsol": 9.5}, "relaxation_volume_with_the_Fermi_level_at_the_conduction_band_Å3": {"HSE06": 43.8, "DD-r²SCAN": 54.1, "r²SCAN": 43.0, "HSEsol": 42.9}, "slopes_of_the_formation_energy": {"meV_per_%_of_biaxial_strain": {"(0 0 1)": {"HSE06": -73, "DD-r²SCAN": -89, "r²SCAN": -86, "HSEsol": -66}}, "meV_per_%_of_strain_under_uniaxial_stress": {"[1 0 0]": {"HSE06": 9, "DD-r²SCAN": 17, "r²SCAN": 13, "HSEsol": 17}, "[1 1 0]": {"HSE06": -23, "DD-r²SCAN": -27, "r²SCAN": -18, "HSEsol": -14}, "[0 1 0]": {"HSE06": -91, "DD-r²SCAN": -105, "r²SCAN": -103, "HSEsol": -91}}}}, {"charge": 1, "net_spin_μB": 0, "structure_in_HSE06": {"point_group_within_0.1_Å": "1", "in_words": "One Cu lies between the sites, with 2 O at 1.90 to 1.93 Å. One Sn has 4 O at 1.88 to 1.98 Å, and lies 0.37 Å from a site of Si, which in the perfect crystal has 4 neighbours at a mean 1.61 Å. The host's other largest moves are O by 0.58 Å, O by 0.50 Å, O by 0.39 Å and O by 0.36 Å.", "nearest_atoms_Å": ["Cu -0.82 -1.19 -0.49", "Sn 0.75 1.22 0.43", "O 0.11 2.76 -0.44", "O 0.81 -0.28 -0.86", "O -2.49 -2.15 -0.38", "O 2.47 1.48 1.15", "O -0.52 0.40 1.61", "O 3.42 1.71 3.56", "O -0.21 3.74 -2.81"]}, "Bader_charges_and_volumes_in_HSE06": "Cu +0.73 e and 14.6 Å³; Sn +2.62 e and 12.4 Å³", "elastic_dipole_eV": {"HSE06": [8.6, 1.9, 3.0, -0.6, 0.8, -2.5], "r²SCAN": [9.1, 2.4, 4.2, -0.6, 0.9, -2.5], "HSEsol": [8.0, 1.6, 2.6, -0.5, 0.8, -2.3]}, "relaxation_volume_Å3": {"HSE06": 23.1, "r²SCAN": 22.4, "HSEsol": 21.5}, "relaxation_volume_with_the_Fermi_level_at_the_conduction_band_Å3": {"HSE06": 39.9, "r²SCAN": 37.3, "HSEsol": 38.2}, "slopes_of_the_formation_energy": {"meV_per_%_of_biaxial_strain": {"(0 0 1)": {"HSE06": -101, "r²SCAN": -105, "HSEsol": -92}}, "meV_per_%_of_strain_under_uniaxial_stress": {"[1 0 0]": {"HSE06": -85, "r²SCAN": -86, "HSEsol": -79}, "[1 1 0]": {"HSE06": -4, "r²SCAN": 4, "HSEsol": 3}, "[0 1 0]": {"HSE06": -55, "r²SCAN": -51, "HSEsol": -47}}}}], "levels": [{"transition": "(+2/+1)", "above_the_valence_band_eV": {"HSE06": 1.61, "r²SCAN": 0.84, "HSEsol": 1.66}, "growth_of_its_distance_from_the_valence_band_meV_per_GPa": {"HSE06": 81, "r²SCAN": 57, "HSEsol": 75}, "growth_of_its_distance_from_the_conduction_band_meV_per_GPa": {"HSE06": 24, "r²SCAN": 36, "HSEsol": 29}}], "agreement_of_the_methods": "Each of the defect's volumes and slopes has 3 to 4 methods. Of the 13 that aren't close to zero, they agree on every sign, and their range is a median 21% of the largest size. They agree on the order of the charges' volumes.", "series_in_HSE06": {"hydrostatic_pressure": {"volume_change_%": [-1.5, 0.0, 1.5], "pressure_GPa": [0.52, 0.0, -0.45], "band_gap_eV": [7.754, 7.702, 7.649], "charge_+2": {"change_in_formation_energy_meV": [34, 0, -18], "the_same_at_the_conduction_band_meV": [137, 0, -125], "mean_distance_from_Sn_to_its_4_nearest_O_Å": [1.93, 1.931, 1.931], "mean_distance_from_Cu_to_its_2_nearest_O_Å": [1.892, 1.892, 1.891]}, "charge_+1": {"change_in_formation_energy_meV": [72, 0, -62], "the_same_at_the_conduction_band_meV": [124, 0, -115], "mean_distance_from_Cu_to_its_2_nearest_O_Å": [1.916, 1.916, 1.917], "mean_distance_from_Sn_to_its_4_nearest_O_Å": [1.914, 1.915, 1.915]}, "(+2/+1)_above_the_valence_band_eV": [1.646, 1.609, 1.565]}, "biaxial_strain_on_(0 0 1)": {"strain_%": [-2.0, -1.0, 0.0, 1.0, 2.0], "stress_GPa": [-1.82, -0.88, 0.0, 0.78, 1.53], "volume_change_per_unit_strain": 1.85, "band_gap_eV": [7.834, 7.768, 7.702, 7.633, 7.55], "rise_of_the_valence_top_beyond_its_mean_slope_meV": [-1, -1, 0, 4, 21], "charge_+2": {"change_in_formation_energy_meV": [160, 76, 0, -61, -81], "the_same_at_the_conduction_band_meV": [423, 208, 0, -199, -386], "mean_distance_from_Sn_to_its_4_nearest_O_Å": [1.929, 1.93, 1.931, 1.932, 1.932], "mean_distance_from_Cu_to_its_2_nearest_O_Å": [1.89, 1.891, 1.892, 1.892, 1.89]}, "charge_+1": {"change_in_formation_energy_meV": [214, 104, 0, -93, -164], "the_same_at_the_conduction_band_meV": [346, 169, 0, -162, -316], "mean_distance_from_Cu_to_its_2_nearest_O_Å": [1.905, 1.911, 1.916, 1.922, 1.925], "mean_distance_from_Sn_to_its_4_nearest_O_Å": [1.913, 1.914, 1.915, 1.916, 1.916]}, "(+2/+1)_above_the_valence_band_eV": [1.662, 1.636, 1.609, 1.576, 1.526]}, "uniaxial_stress_along_[1 0 0]_unless_another_is_named": {"strain_%": [-1.0, 0.0, 1.0], "stress_GPa": [-0.8, 0.0, 0.8], "volume_change_per_unit_strain": 0.89, "band_gap_eV": [7.733, 7.702, 7.657], "rise_of_the_valence_top_beyond_its_mean_slope_meV": [0, 0, 13], "charge_+2": {"direction": ["[1 0 0]", null, "[0 1 0]"], "change_in_formation_energy_meV": [-11, 0, -64], "the_same_at_the_conduction_band_meV": [50, 0, -155], "mean_distance_from_Sn_to_its_4_nearest_O_Å": [1.932, 1.931, 1.933], "mean_distance_from_Cu_to_its_2_nearest_O_Å": [1.891, 1.892, 1.893]}, "charge_+1": {"direction": ["[1 1 0]", null, "[1 0 0]"], "change_in_formation_energy_meV": [4, 0, -72], "the_same_at_the_conduction_band_meV": [35, 0, -117], "mean_distance_from_Cu_to_its_2_nearest_O_Å": [1.911, 1.916, 1.92], "mean_distance_from_Sn_to_its_4_nearest_O_Å": [1.915, 1.915, 1.916]}, "(+2/+1)_above_the_valence_band_eV": [1.624, 1.609, 1.601]}}, "run_times": ["HSE06 relaxation and search for lower states of the perfect supercell, in the DFT code (144 atoms): 24 s on one H200.", "HSE06 relaxation and search for lower states, in the DFT code, 2 runs (145 atoms): 35 to 36 s each on one H100.", "HSE06 relaxations and searches for lower states under strain of the perfect supercell, in the DFT code, 2 runs (144 atoms): 36 to 37 s each on one H100.", "HSE06 relaxations and searches for lower states under strain of the perfect supercell, in the DFT code, 3 runs (144 atoms): 38 to 68 s each on one H200.", "HSE06 relaxations and searches for lower states under strain, in the DFT code, 2 runs (145 atoms): 171 to 206 s each on one H100.", "DD-r²SCAN relaxation and search for lower states of the perfect supercell, in the DFT code (144 atoms): 47 s on one H200.", "DD-r²SCAN relaxation and search for lower states, in the DFT code, 2 runs (145 atoms): 48 to 69 s each on one H100.", "r²SCAN relaxation and search for lower states of the perfect supercell, in the DFT code (144 atoms): 97 s on 8 vCPUs (AMD EPYC).", "r²SCAN relaxation and search for lower states, in the DFT code, 2 runs (145 atoms): 141 to 201 s each on 8 vCPUs (AMD EPYC 9755).", "HSEsol relaxation and search for lower states of the perfect supercell, in the DFT code (144 atoms): 46 s on one H200.", "HSEsol relaxation and search for lower states, in the DFT code, 2 runs (145 atoms): 41 to 47 s each on one H100."]}